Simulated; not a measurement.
{"formula": "RaAlSi4O3N5", "space_group": "Cmc2_1", "property": "orbital make-up of the electronic states", "method": {"name": "r²SCAN, with Löwdin's projections of the states", "program": "our DFT code", "known_error": "In our tests on 61 crystals, our DFT code and VASP agreed within 0.05 eV on a centre and 1 point on a share nine times in ten, but another choice of orbitals often changes a share by 10 to 60% of itself, and typically moves a centre by 0.1 eV, or by 0.3 for an early metal's d and 0.7 for a metal's p."}, "notes": ["Our DFT code projects the states on free atoms' orbitals, made orthogonal by Löwdin's method, and our own script averages over energy, so counts and shares are approximate.", "A shell's centre is the mean energy of the middle 80% of its filled states, over all its element's atoms, and its marks are the means around their 10% and 90% points. Its count includes its share of the bonds, so a formally empty shell has one too.", "What a shell has below the lowest energy that is counted, as in the 2s bands of N, O and F, is left out, so its count can be short.", "Energies are from the valence-band top, and states are counted down to −12 eV. A shell may have gaps between its marks, so its centre is a mean and needn't be a level. Weight in a distant band can pull a mark far out, and the centre too.", "The shares of the highest filled and the lowest empty state are means over any states that are degenerate with them. Those within 0.3 eV can differ, since a flatter band nearby can outweigh that state.", "The empty d shell of Ra is projected on for the shares, and not for the counts.", "The d shell of Ra is wide enough to take in part of the neighbours' states, so its weight in the filled states can be too high.", "The values leave out spin–orbit coupling.", "The remaining notes are on the crystal's structure and ground state.", "Nearly all the compounds of Ra from which the hull is built are copies of like elements' compounds, so a missing competing phase is likelier than usual.", "The gap in r²SCAN is typically 20 to 30% too narrow, by our tests."], "caution": "Some of these results are doubtful; see the notes after them.", "values": {"filled_shells": {"Al 3p": {"electrons_per_atom": 0.8, "centre_eV": -4.39, "lower_mark_eV": -8.0, "upper_mark_eV": -0.6}, "Si 3p": {"electrons_per_atom": 1.1, "centre_eV": -5.46, "lower_mark_eV": -8.2, "upper_mark_eV": -2.7}, "O 2p": {"electrons_per_atom": 5.2, "centre_eV": -4.2, "lower_mark_eV": -7.3, "upper_mark_eV": -2.3}, "N 2p": {"electrons_per_atom": 4.6, "centre_eV": -3.73, "lower_mark_eV": -8.0, "upper_mark_eV": -0.5}}, "shares_within_0.3_eV_of_the_valence_band_top_percent": {"N 2p": 80, "O 2p": 6, "Si 3p": 3, "Ra 6d": 3, "Al 3p": 2, "the rest": 5}, "shares_within_0.3_eV_of_the_conduction_band_bottom_percent": {"Ra 6d": 31, "N 2p": 3, "Si 3p": 1, "Al 3p": 1, "O 2p": 1, "the rest": 61}, "shares_of_the_highest_filled_state_percent": {"N 2p": 80, "O 2p": 9, "Si 3p": 3, "Al 3p": 2, "Ra 6d": 1, "the rest": 5}, "shares_of_the_lowest_empty_state_percent": {"Ra 6d": 27, "N 2p": 2, "Si 3p": 1, "Al 3p": 1, "the rest": 69}}, "structure": {"cell": {"a": 5.652, "b": 13.711, "c": 9.43}, "sites": [["Ra", "4a", 0, 0.023, 0], ["Al", "4a", 0, 0.4716, 0.2687], ["Si", "4a", 0, 0.2893, 0.0577], ["Si", "4a", 0, 0.2975, 0.4997], ["Si", "8b", 0.2477, 0.3263, 0.7794], ["O", "4a", 0, 0.4003, 0.1139], ["O", "8b", 0.2435, 0.4452, 0.7598], ["N", "4a", 0, 0.2007, 0.3744], ["N", "4a", 0, 0.2896, 0.8726], ["N", "4a", 0, 0.407, 0.4308], ["N", "8b", 0.2504, 0.2753, 0.6112]], "relaxed_in": "r²SCAN", "starting_structure": "a guess, made by putting other elements into another crystal's structure, with its cell estimated from like compounds, by learned potentials and a fit to DFT's volumes"}, "ground_state": {"method": "r²SCAN", "program": "our DFT code", "energy_above_hull_meV_per_atom": 43, "magnetic_order": "none"}, "notes_on_the_results": {"notes": ["The rest of the states lies in shells that aren't named, such as most elements' outer s, or in no orbital, as between the atoms. At the conduction-band bottom it is so large that the named shells are a poor description. Most metals' empty p shells aren't projected on, so their neighbours' counts and shares take in part of that weight."]}, "run_times": {"this_property": ["Our DFT code, r²SCAN single point with density of states, 2 runs (28 atoms, 75 k-points, 726-point k-mesh for the density of states): 2.3 to 2.4 min each on 16 vCPUs (Intel Xeon).", "Of these, the runs added for the analysis of the shells (methods run: r²SCAN) used 37 vCPU-minutes.", "Of these, the runs added for the analysis of the band edges (methods run: r²SCAN) used 38 vCPU-minutes.", "A calculation may also rest on runs that weren't added for it."]}}